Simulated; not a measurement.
{"material": "P6₃/mmc La(0001) on Pnma NdRhO₃(011)", "family": "metals on semiconductors and insulators", "design": {"substrate": "NdRhO3", "film": "La", "fit": 1}, "method": "Our DFT code. r²SCAN+rVV10 with PAW at 480 eV and a dipole correction, on two stoichiometric slabs that meet at one interface, in vacuum. A metal's slab is about 12 Å thick, and another's about 18 to 22 Å, or less in the densest crystals. The learned potential PET-MAD, with D3, thins the strained film, relaxes each slab's far face, and searches the placings of a few stored endings. It moves a magnetic metal, and some other magnets, only as a whole, and those thin as a usual metal does. For up to three pairs of endings, DFT then relaxes up to 6 Å on each side of the interface, with the rest of the film rigid, and the same atoms of each slab alone. The values are those of the pair with the highest work of separation less the cost of its two cuts, which is the potential's less what the bare slabs gain in DFT. Band edges are the unstrained bulk crystals' in HSE06, plus spin–orbit shifts from r²SCAN in VASP where an element is as heavy as Cu (in a magnet, only with Se, Br, Te or I). They are lined up by the atoms' potentials in each slab's middle, and followed to the interface along any field there. Where a metal's carriers enter r²SCAN's own bands, they are read just behind the relaxed atoms. The crystals were relaxed once beforehand in VASP's r²SCAN+rVV10, and PET-MAD ranked their faces.", "check_against_measurements": {"summary": "The barriers were compared with published measurements on 249 pairs, whatever face was measured and with a pair's two barriers related by its measured gap, and were 0.45 eV off for electrons and 0.53 for holes (root mean square), with the largest misses on wide gaps. Their differences between two substrates under one metal beat predicting none, though for electrons only narrowly without the gaps of over 5 eV, but those between two metals on one substrate didn't: they were 0.44 eV off against 0.38, though 70% of those measured at 0.2 eV or more had the right sign. The works were compared with those of 62 pairs, mostly from liquid drops on ceramics or glass and then raised by 28% (the median by which the solid metals' calculated surface energies exceed their liquids' measured surface tensions), and were 0.76 J/m² too high on average, most of all on nitrides, SiC and diamond, and their differences were worse than predicting none (1.04 against 0.54 J/m²). The dipole is unchecked. Where two metals' barriers were calculated to differ by 0.65 eV or more, the measured difference was typically a third of that, so a ranking of metals is the calculation's, and may not hold in real contacts. The 25 electron barriers that were calculated at 0.6 eV or less, with 1.5 eV or more for holes, were 0.5 eV too low on average. About a fifth of the library was added after this comparison: most of its magnets, ordered alloys and semimetals, every crystal of over 24 atoms, and those with Pr, Nd or a noble gas. Eleven electron barriers with those metals, seven of them Cr's, were then 0.77 eV off, or 0.43 without Cr on BN, which was 2.2 eV too low. Three more were stopped unfinished.", "properties": {"electron barrier": {"bar": "missed, with an error in a change of substrate of 0.63 eV, against a bar of 0.40 and 1.31 for predicting no change", "least_change_taken_as_resolved": "0.65 eV"}, "hole barrier": {"bar": "missed, with an error in a change of substrate of 0.80 eV, against a bar of 0.40 and 1.71 for predicting no change", "least_change_taken_as_resolved": "0.8 eV"}}, "failed": {"a barrier's change between two metals on one substrate": "an error of 0.44 eV, against a bar of 0.40 and 0.38 for predicting no change", "work of separation": "an error in a change of 1.04 J/m², against a bar of 0.45 and 0.54 for predicting no change"}}, "known_limit": "Against measurements of liquid metals on crystals with a gap, this method's works of separation did worse than predicting no change. They are those of ideal, clean faces, and can be many times the measured ones, above all on diamond, SiC and nitrides.", "no_result": "In the learned potential PET-MAD the two crystals' atoms mix at once, so the search found no abrupt interface.", "run_times": ["HSE06 band edges of a bulk crystal in our DFT code (20 atoms): 101 s on 60 vCPUs (Intel Xeon).", "r²SCAN+rVV10 potentials and edges of a bulk crystal in our DFT code (20 atoms): 7 s on 16 vCPUs (AMD EPYC)."]}